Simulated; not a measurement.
{"material": "amorphous Si₅₈Al₄₂ oxide", "family": "silicate, aluminate and oxynitride glasses", "design": {"Al": 42, "Mg": 0, "Sr": 0, "La": 0, "Y": 0, "Sc": 0, "Ta": 0, "Ti": 0, "nitrogen": 0}, "nominal_atomic_percent": {"Si": 20.79, "Al": 15.05, "O": 64.16}, "method": "One small cell of this glass, which a learned potential quenched from the melt. r²SCAN in the DFT code relaxed the atoms without spin, in a cell whose volume the potential had set, and HSE06 was run on the result. A gap lies between a cell's highest filled and lowest empty levels at Γ, so tail and defect states count. The formation energy is from the elements' crystals and O₂ and N₂ molecules, with no correction. The quench is many orders of magnitude faster than any real melt's, and the glass has no hydrogen or pores, so a deposited film may be denser or lighter. This composition may crystallise or unmix when it is really melted.", "check_against_measurements": "None of these values has been checked against measurements.", "atoms_in_the_cell": {"Al": 12, "O": 52, "Si": 17}, "shows_crystalline_order": false, "formation_energy_ev_per_atom": -2.972, "r2scan_gap_ev": 4.717, "hse06_gap_ev": 5.839, "relaxation": {"converged": true, "steps": 6, "energy_change_ev": -0.086, "largest_force_left_ev_per_angstrom": 0.021}, "structure_from_the_learned_potential": {"cubic_cell_side_angstrom": 10.416, "positions_angstrom": {"Al": [[9.33, 5.489, 4.919], [10.04, 8.58, 4.286], [2.139, 3.806, 8.443], [5.442, 9.114, 4.712], [1.794, 2.403, 5.772], [7.218, 1.141, 3.109], [0.014, 4.211, 2.223], [1.732, 7.182, 5.107], [6.113, 8.412, 7.852], [1.076, 0.833, 7.991], [1.552, 8.56, 8.122], [2.932, 4.395, 0.952]], "O": [[7.806, 0.989, 6.701], [6.866, 6.658, 1.686], [6.792, 10.343, 4.338], [2.275, 7.325, 6.801], [0.537, 4.387, 8.466], [8.961, 5.909, 9.126], [6.772, 4.198, 2.206], [8.536, 0.569, 1.813], [2.347, 8.743, 0.936], [9.382, 8.689, 2.719], [8.215, 2.136, 4.127], [8.529, 3.307, 8.192], [2.959, 6.072, 0.726], [7.297, 1.264, 9.177], [2.684, 3.286, 10.041], [9.222, 5.165, 6.57], [0.04, 2.198, 5.818], [6.518, 8.99, 6.196], [10.393, 8.001, 8.421], [5.719, 1.96, 2.97], [5.324, 8.125, 3.322], [4.422, 3.348, 1.149], [10.047, 4.018, 3.997], [2.715, 6.24, 4.109], [4.944, 7.153, 7.524], [7.669, 8.017, 8.398], [1.874, 4.32, 2.424], [4.354, 4.317, 3.405], [0.464, 0.151, 1.068], [6.928, 9.212, 1.588], [9.209, 5.355, 1.826], [0.13, 1.426, 3.36], [10.148, 2.79, 1.257], [5.466, 9.785, 8.679], [4.815, 7.904, 0.662], [3.231, 5.094, 7.973], [2.439, 1.061, 4.921], [9.021, 8.432, 0.149], [4.557, 1.9, 8.915], [9.101, 9.475, 5.412], [2.341, 3.855, 5.084], [9.854, 1.026, 8.404], [2.852, 1.034, 0.74], [3.878, 9.348, 5.369], [5.345, 1.025, 0.508], [2.035, 2.257, 7.538], [2.906, 7.62, 9.088], [1.423, 8.897, 4.55], [1.652, 9.926, 6.871], [7.89, 5.829, 4.031], [1.7, 10.081, 9.222], [0.012, 6.883, 4.76]], "Si": [[8.544, 9.202, 1.471], [5.76, 0.786, 9.348], [9.011, 7.564, 9.122], [1.893, 10.215, 0.426], [10.065, 1.303, 1.812], [2.415, 9.97, 5.378], [7.686, 10.109, 5.753], [5.928, 7.95, 1.856], [9.744, 2.409, 4.417], [7.722, 5.519, 2.455], [5.399, 3.439, 2.514], [3.469, 6.646, 7.78], [9.429, 4.701, 8.092], [3.287, 7.57, 0.326], [4.005, 2.015, 0.081], [2.824, 4.682, 3.826], [8.431, 1.683, 8.091]]}}, "structure_relaxed_by_dft": {"cubic_cell_side_angstrom": 10.416, "positions_angstrom": {"Al": [[9.323, 5.479, 4.934], [10.024, 8.569, 4.303], [2.115, 3.809, 8.451], [5.441, 9.105, 4.71], [1.794, 2.409, 5.758], [7.211, 1.136, 3.111], [10.409, 4.197, 2.211], [1.741, 7.181, 5.098], [6.118, 8.412, 7.858], [1.052, 0.851, 7.987], [1.556, 8.559, 8.117], [2.953, 4.397, 0.941]], "O": [[7.787, 0.978, 6.717], [6.893, 6.678, 1.685], [6.793, 10.327, 4.328], [2.283, 7.324, 6.798], [0.51, 4.373, 8.537], [8.928, 5.913, 9.137], [6.787, 4.207, 2.224], [8.55, 0.557, 1.812], [2.379, 8.753, 0.928], [9.353, 8.668, 2.742], [8.218, 2.118, 4.126], [8.495, 3.316, 8.171], [3.003, 6.075, 0.716], [7.284, 1.263, 9.192], [2.679, 3.283, 10.044], [9.283, 5.175, 6.589], [0.043, 2.197, 5.818], [6.51, 8.984, 6.189], [10.409, 7.972, 8.417], [5.717, 1.97, 2.987], [5.315, 8.13, 3.307], [4.446, 3.346, 1.129], [10.024, 4.003, 3.979], [2.733, 6.251, 4.087], [4.952, 7.138, 7.538], [7.694, 8.066, 8.391], [1.867, 4.325, 2.398], [4.341, 4.314, 3.378], [0.469, 0.121, 1.092], [6.933, 9.228, 1.578], [9.212, 5.356, 1.805], [0.144, 1.42, 3.365], [10.136, 2.772, 1.243], [5.451, 9.786, 8.677], [4.843, 7.916, 0.646], [3.206, 5.1, 7.975], [2.461, 1.065, 4.916], [9.034, 8.406, 0.163], [4.558, 1.904, 8.925], [9.096, 9.471, 5.433], [2.306, 3.88, 5.067], [9.836, 1.041, 8.418], [2.841, 1.052, 0.739], [3.866, 9.322, 5.37], [5.322, 0.988, 0.504], [2.021, 2.271, 7.523], [2.918, 7.634, 9.084], [1.42, 8.903, 4.559], [1.648, 9.937, 6.872], [7.9, 5.843, 4.026], [1.692, 10.097, 9.228], [0.023, 6.873, 4.759]], "Si": [[8.553, 9.197, 1.473], [5.748, 0.784, 9.353], [9.014, 7.561, 9.121], [1.9, 10.219, 0.427], [10.076, 1.295, 1.824], [2.412, 9.978, 5.379], [7.678, 10.108, 5.758], [5.944, 7.963, 1.848], [9.747, 2.397, 4.415], [7.739, 5.533, 2.453], [5.412, 3.441, 2.51], [3.473, 6.642, 7.78], [9.409, 4.699, 8.119], [3.311, 7.578, 0.312], [4.016, 2.014, 0.078], [2.82, 4.688, 3.809], [8.404, 1.697, 8.1]]}}, "run_times": ["a learned potential's quench at 7 K/ps in LAMMPS, 4 melts to a run, 4 runs (399 atoms): 2,667 to 3,971 s each on 4 vCPUs (AMD EPYC).", "a learned potential's quench of 6 small cells in LAMMPS (81 atoms): 175 s on 4 vCPUs (AMD EPYC).", "r²SCAN relaxation, 6 runs (78 to 81 atoms): 19 to 34 s each on 16 vCPUs (AMD EPYC, Intel Xeon).", "r²SCAN single point, 6 runs (78 to 81 atoms): 5 to 8 s each on 16 vCPUs (AMD EPYC, Intel Xeon).", "HSE06 single point, 6 runs (78 to 81 atoms): 11 to 25 s each on 16 vCPUs (AMD EPYC, Intel Xeon)."]}